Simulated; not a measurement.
{"formula": "BiNbF10", "space_group": "P-1", "property": "infrared spectrum", "method": {"name": "r²SCAN+rVV10, from the harmonic vibrations at Γ and the Born charges, with the response to a field in r²SCAN", "program": "dft", "known_error": "In our tests of r²SCAN on 200 measured infrared and Raman lines of 41 crystals, half of the frequencies were within 1.6% and nine in ten within 7%, soft ones worst, but no intensity was compared with a measurement."}, "notes": ["By symmetry, the optical modes are 36Ag, seen in Raman spectra alone; and 33Au, seen in infrared spectra alone.", "Only a few kinds of bond are examined in naming a mode's motion, so it may also stretch others.", "The lines are at their harmonic, transverse frequencies. Stability away from Γ wasn't calculated. Intensities are areas, averaged over directions and for a mole of the formula as it's written. A relative one has the largest as 100, and is null where symmetry forbids the line. Only the main shares of the kinetic energy are given.", "The values leave out spin–orbit coupling.", "The remaining notes are on the crystal's structure and ground state.", "The gap of a halide in r²SCAN+rVV10 is typically 25 to 35% too narrow, by our tests."], "caution": "The crystal's structure or ground state is in some doubt; see the notes after the results.", "structure": {"cell": {"a": 5.659, "b": 7.406, "c": 9.037, "alpha": 85.27, "beta": 71.77, "gamma": 79.63}, "sites": [["Bi", "2i", 0.0192, 0.2823, 0.3259], ["Nb", "2i", 0.3309, 0.1264, 0.7839], ["F", "2i", 0.0265, 0.2774, 0.8301], ["F", "2i", 0.0719, 0.8181, 0.4595], ["F", "2i", 0.136, 0.3265, 0.0988], ["F", "2i", 0.1503, 0.9262, 0.7245], ["F", "2i", 0.2998, 0.5485, 0.6529], ["F", "2i", 0.2164, 0.4535, 0.3689], ["F", "2i", 0.3449, 0.0781, 0.2814], ["F", "2i", 0.2742, 0.9777, 0.9635], ["F", "2i", 0.4215, 0.165, 0.5698], ["F", "2i", 0.5242, 0.2721, 0.8283]], "relaxed_in": "r²SCAN+rVV10", "starting_structure": "a guess, made by putting other elements into another crystal's structure, and relaxing or resizing it with learned potentials"}, "values": {"infrared_active_lines": 33, "strongest_line_cm-1": 680, "its_intensity_km_per_mol": 477, "total_intensity_km_per_mol": 2960, "highest_polar_longitudinal_frequency_cm-1": 771, "lines": [{"frequency_cm-1": 37, "symmetry": "Ag", "relative_intensity": null, "raman_active": true, "kinetic_energy": "F 52%, Bi 36%"}, {"frequency_cm-1": 50, "symmetry": "Au", "relative_intensity": 0, "raman_active": false, "kinetic_energy": "F 99%"}, {"frequency_cm-1": 50, "symmetry": "Ag", "relative_intensity": null, "raman_active": true, "kinetic_energy": "Bi 49%, F 30%, Nb 21%"}, {"frequency_cm-1": 56, "symmetry": "Ag", "relative_intensity": null, "raman_active": true, "kinetic_energy": "Bi 58%, F 35%"}, {"frequency_cm-1": 61, "symmetry": "Ag", "relative_intensity": null, "raman_active": true, "kinetic_energy": "F 81%"}, {"frequency_cm-1": 70, "symmetry": "Au", "relative_intensity": 2, "raman_active": false, "kinetic_energy": "F 80%"}, {"frequency_cm-1": 73, "symmetry": "Au", "relative_intensity": 1, "raman_active": false, "kinetic_energy": "F 74%, Nb 16%"}, {"frequency_cm-1": 73, "symmetry": "Ag", "relative_intensity": null, "raman_active": true, "kinetic_energy": "F 84%"}, {"frequency_cm-1": 76, "symmetry": "Ag", "relative_intensity": null, "raman_active": true, "kinetic_energy": "F 70%, Nb 18%"}, {"frequency_cm-1": 88, "symmetry": "Ag", "relative_intensity": null, "raman_active": true, "kinetic_energy": "F 68%, Nb 32%"}, {"frequency_cm-1": 89, "symmetry": "Au", "relative_intensity": 0, "raman_active": false, "kinetic_energy": "F 95%"}, {"frequency_cm-1": 103, "symmetry": "Au", "relative_intensity": 0, "raman_active": false, "kinetic_energy": "F 94%"}, {"frequency_cm-1": 116, "symmetry": "Ag", "relative_intensity": null, "raman_active": true, "kinetic_energy": "F 63%, Nb 24%"}, {"frequency_cm-1": 120, "symmetry": "Au", "relative_intensity": 2, "raman_active": false, "kinetic_energy": "F 88%"}, {"frequency_cm-1": 124, "symmetry": "Ag", "relative_intensity": null, "raman_active": true, "kinetic_energy": "F 99%"}, {"frequency_cm-1": 125, "symmetry": "Au", "relative_intensity": 48, "raman_active": false, "kinetic_energy": "F 80%, Nb 16%"}, {"frequency_cm-1": 126, "symmetry": "Ag", "relative_intensity": null, "raman_active": true, "kinetic_energy": "F 96%"}, {"frequency_cm-1": 134, "symmetry": "Au", "relative_intensity": 3, "raman_active": false, "kinetic_energy": "F 77%"}, {"frequency_cm-1": 137, "symmetry": "Au", "relative_intensity": 2, "raman_active": false, "kinetic_energy": "F 72%"}, {"frequency_cm-1": 143, "symmetry": "Au", "relative_intensity": 20, "raman_active": false, "kinetic_energy": "F 72%, Nb 19%"}, {"frequency_cm-1": 147, "symmetry": "Ag", "relative_intensity": null, "raman_active": true, "kinetic_energy": "F 92%"}, {"frequency_cm-1": 149, "symmetry": "Ag", "relative_intensity": null, "raman_active": true, "kinetic_energy": "F 94%"}, {"frequency_cm-1": 151, "symmetry": "Ag", "relative_intensity": null, "raman_active": true, "kinetic_energy": "F 60%, Nb 24%, Bi 16%"}, {"frequency_cm-1": 153, "symmetry": "Au", "relative_intensity": 7, "raman_active": false, "kinetic_energy": "F 79%"}, {"frequency_cm-1": 157, "symmetry": "Au", "relative_intensity": 16, "raman_active": false, "kinetic_energy": "F 92%"}, {"frequency_cm-1": 160, "symmetry": "Au", "relative_intensity": 19, "raman_active": false, "kinetic_energy": "F 79%, Bi 20%"}, {"frequency_cm-1": 173, "symmetry": "Ag", "relative_intensity": null, "raman_active": true, "kinetic_energy": "F 97%"}, {"frequency_cm-1": 175, "symmetry": "Au", "relative_intensity": 8, "raman_active": false, "kinetic_energy": "F 89%"}, {"frequency_cm-1": 177, "symmetry": "Ag", "relative_intensity": null, "raman_active": true, "kinetic_energy": "F 84%"}, {"frequency_cm-1": 179, "symmetry": "Ag", "relative_intensity": null, "raman_active": true, "kinetic_energy": "F 92%"}, {"frequency_cm-1": 186, "symmetry": "Au", "relative_intensity": 4, "raman_active": false, "kinetic_energy": "F 92%"}, {"frequency_cm-1": 191, "symmetry": "Ag", "relative_intensity": null, "raman_active": true, "kinetic_energy": "F 93%"}, {"frequency_cm-1": 195, "symmetry": "Au", "relative_intensity": 15, "raman_active": false, "kinetic_energy": "F 84%"}, {"frequency_cm-1": 196, "symmetry": "Ag", "relative_intensity": null, "raman_active": true, "kinetic_energy": "F 70%, Bi 16%"}, {"frequency_cm-1": 197, "symmetry": "Ag", "relative_intensity": null, "raman_active": true, "kinetic_energy": "F 86%"}, {"frequency_cm-1": 203, "symmetry": "Au", "relative_intensity": 0, "raman_active": false, "kinetic_energy": "F 98%"}, {"frequency_cm-1": 217, "symmetry": "Au", "relative_intensity": 0, "raman_active": false, "kinetic_energy": "F 83%"}, {"frequency_cm-1": 218, "symmetry": "Ag", "relative_intensity": null, "raman_active": true, "kinetic_energy": "F 85%"}, {"frequency_cm-1": 220, "symmetry": "Ag", "relative_intensity": null, "raman_active": true, "kinetic_energy": "F 95%"}, {"frequency_cm-1": 225, "symmetry": "Au", "relative_intensity": 14, "raman_active": false, "kinetic_energy": "F 78%, Nb 19%"}, {"frequency_cm-1": 237, "symmetry": "Ag", "relative_intensity": null, "raman_active": true, "kinetic_energy": "F 94%"}, {"frequency_cm-1": 244, "symmetry": "Au", "relative_intensity": 1, "raman_active": false, "kinetic_energy": "F 99%"}, {"frequency_cm-1": 249, "symmetry": "Ag", "relative_intensity": null, "raman_active": true, "kinetic_energy": "F 98%"}, {"frequency_cm-1": 250, "symmetry": "Ag", "relative_intensity": null, "raman_active": true, "kinetic_energy": "F 87%"}, {"frequency_cm-1": 250, "symmetry": "Au", "relative_intensity": 3, "raman_active": false, "kinetic_energy": "F 81%"}, {"frequency_cm-1": 281, "symmetry": "Ag", "relative_intensity": null, "raman_active": true, "kinetic_energy": "F 100%"}, {"frequency_cm-1": 281, "symmetry": "Au", "relative_intensity": 1, "raman_active": false, "kinetic_energy": "F 98%"}, {"frequency_cm-1": 282, "symmetry": "Au", "relative_intensity": 0, "raman_active": false, "kinetic_energy": "F 99%"}, {"frequency_cm-1": 285, "symmetry": "Ag", "relative_intensity": null, "raman_active": true, "kinetic_energy": "F 98%"}, {"frequency_cm-1": 430, "symmetry": "Au", "relative_intensity": 66, "raman_active": false, "kinetic_energy": "F 99%", "motion": "stretches Nb–F"}, {"frequency_cm-1": 431, "symmetry": "Ag", "relative_intensity": null, "raman_active": true, "kinetic_energy": "F 99%", "motion": "stretches Nb–F"}, {"frequency_cm-1": 492, "symmetry": "Ag", "relative_intensity": null, "raman_active": true, "kinetic_energy": "F 98%", "motion": "stretches Nb–F"}, {"frequency_cm-1": 499, "symmetry": "Au", "relative_intensity": 75, "raman_active": false, "kinetic_energy": "F 97%", "motion": "stretches Nb–F"}, {"frequency_cm-1": 573, "symmetry": "Au", "relative_intensity": 20, "raman_active": false, "kinetic_energy": "F 98%"}, {"frequency_cm-1": 575, "symmetry": "Ag", "relative_intensity": null, "raman_active": true, "kinetic_energy": "F 99%"}, {"frequency_cm-1": 589, "symmetry": "Au", "relative_intensity": 23, "raman_active": false, "kinetic_energy": "F 91%"}, {"frequency_cm-1": 590, "symmetry": "Ag", "relative_intensity": null, "raman_active": true, "kinetic_energy": "F 91%"}, {"frequency_cm-1": 598, "symmetry": "Au", "relative_intensity": 13, "raman_active": false, "kinetic_energy": "F 95%"}, {"frequency_cm-1": 599, "symmetry": "Ag", "relative_intensity": null, "raman_active": true, "kinetic_energy": "F 93%"}, {"frequency_cm-1": 606, "symmetry": "Au", "relative_intensity": 39, "raman_active": false, "kinetic_energy": "F 86%"}, {"frequency_cm-1": 609, "symmetry": "Ag", "relative_intensity": null, "raman_active": true, "kinetic_energy": "F 86%"}, {"frequency_cm-1": 674, "symmetry": "Ag", "relative_intensity": null, "raman_active": true, "kinetic_energy": "F 91%", "motion": "stretches Nb–F"}, {"frequency_cm-1": 680, "symmetry": "Au", "relative_intensity": 100, "raman_active": false, "kinetic_energy": "F 74%, Nb 26%", "motion": "stretches Nb–F"}, {"frequency_cm-1": 682, "symmetry": "Au", "relative_intensity": 26, "raman_active": false, "kinetic_energy": "F 92%", "motion": "stretches Nb–F"}, {"frequency_cm-1": 721, "symmetry": "Ag", "relative_intensity": null, "raman_active": true, "kinetic_energy": "F 73%, Nb 27%", "motion": "stretches Nb–F"}, {"frequency_cm-1": 722, "symmetry": "Au", "relative_intensity": 61, "raman_active": false, "kinetic_energy": "F 81%, Nb 19%", "motion": "stretches Nb–F"}, {"frequency_cm-1": 723, "symmetry": "Ag", "relative_intensity": null, "raman_active": true, "kinetic_energy": "F 80%, Nb 20%", "motion": "stretches Nb–F"}, {"frequency_cm-1": 754, "symmetry": "Au", "relative_intensity": 29, "raman_active": false, "kinetic_energy": "F 88%", "motion": "stretches Nb–F"}, {"frequency_cm-1": 755, "symmetry": "Ag", "relative_intensity": null, "raman_active": true, "kinetic_energy": "F 88%", "motion": "stretches Nb–F"}]}, "ground_state": {"method": "r²SCAN+rVV10", "program": "dft", "energy_above_hull_meV_per_atom": 10, "magnetic_order": "none"}, "notes_on_the_results": {"notes": ["The Born charges, as means over directions and each element's atoms, are 4.15 for Bi, 5.06 for Nb and −0.92 for F. A line's dipole needn't follow from the mean Born charges, since their principal values run from −2.70 to −0.47 for F.", "The remaining notes are on the crystal's structure and ground state.", "The crystal's relaxation moved far from the starting structure."]}, "run_times": {"this_property": ["r²SCAN+rVV10 finite-difference Γ-point phonons with their ground state (24 atoms, 32 k-points): 8.6 min on 16 vCPUs (Intel Xeon).", "r²SCAN DFPT permittivity and Born charges with their ground state (24 atoms, 32 k-points, further k-points of its own for the field's response): 91 s on 16 vCPUs (Intel Xeon).", "Together these used 2.7 vCPU-hours."]}}